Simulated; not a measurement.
{"formula": "Mg3Rh2", "space_group": "I4/mmm", "property": "Bader charges", "method": {"name": "r²SCAN, with Bader's analysis of the density", "program": "our DFT code", "known_error": "In our tests on over 100 crystals, our DFT code's and VASP's mean charges of an element differed by 0.01 e in the median, and by about 0.3 e at most, in perchlorates, where our DFT code's match a calculation with all the electrons."}, "notes": ["Sites are numbered by element in the order of the structure's list, and are given only where an element's atoms differ by 0.05 e or more.", "A Bader charge is not an oxidation state: in a salt it's usually smaller, and in an alloy it also counts how the atoms share the space.", "Our own script averages the atoms' charges, and gives any maximum of the density on a bond between two like atoms of a non-metal or metalloid to those atoms.", "Electrons between the atoms, as in an electride, count as an atom's unless the density has a maximum there."], "structure": {"cell": {"a": 3.163, "c": 15.913}, "sites": [["Mg", "2a", 0, 0, 0], ["Mg", "4e", 0, 0, 0.185], ["Rh", "4e", 0, 0, 0.4012]], "relaxed_in": "r²SCAN", "starting_structure": "a guess, made by putting other elements into another crystal's structure, and relaxing or resizing it with learned potentials"}, "values": {"mean_charges_e": {"Mg": 1.52, "Rh": -2.28}, "charges_of_unlike_sites_e": {"Mg1": 1.58, "Mg2": 1.49}, "mean_basin_volumes_Å3": {"Mg": 6.0, "Rh": 30.8}}, "ground_state": {"method": "r²SCAN", "program": "our DFT code", "energy_above_hull_meV_per_atom": 0, "magnetic_order": "none"}, "run_times": {"this_property": ["Our DFT code, r²SCAN single point with Bader charges (5 atoms, 1,024 k-points): 11 s on 4 vCPUs (AMD EPYC)."]}}